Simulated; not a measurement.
{"material": "F-43m GaP(110) on P4₂/mnm MnF₂(100)", "family": "junctions of semiconductors and insulators", "design": {"substrate": "MnF2", "film": "GaP", "fit": 1}, "method": "One abrupt interface between two stoichiometric slabs in vacuum, at 0 K, with the film strained to the substrate. Indices are on the axes of each space group's standard setting. Each crystal was relaxed beforehand in r²SCAN+rVV10 in VASP. The learned potential PET-MAD ranked its faces and endings, and with D3 chose the arrangement, and but for magnetic metals and some other magnets set the film's thinning and inner displacements and each slab's far face, which DFT holds as they are. r²SCAN+rVV10 in our DFT code (PAW, 480 eV, dipole correction) relaxed up to 6 Å on each side of the interface, and the same atoms of each slab alone, for up to three pairs of endings. The values are those of the pair with the highest work of separation less the cost of its two cuts, which is the potential's less what the bare slabs gain in DFT. Band edges are those of the unstrained bulk crystals in HSE06, plus any spin–orbit shift from r²SCAN in VASP, lined up by the atoms' potentials in each slab's middle, and followed to the interface along any field there.", "check_against_measurements": {"summary": "The valence offsets were compared with published measurements on 103 pairs, whatever face was measured, and the conduction offsets on 40, many of them derived from measured gaps. They were 0.91 and 0.93 eV off (root mean square). Half of the valence offsets were within 0.38 eV, but 19 missed by over 1 eV, and the worst by 3.9 eV. Sorted afterwards, those with a face that is said to be made neutral by a partly filled plane, or with a warning of a field, did no better than predicting no change, and those with a gap of over 6 eV were about 1.2 eV off. The work and the dipole are unchecked. About a fifth of the library was added after this comparison: most of its magnets, ordered alloys and semimetals, every crystal of over 24 atoms, and those with Pr, Nd or a noble gas.", "properties": {"valence offset": {"bar": "missed, with a mean error in a change of 0.92 eV, against a bar of 0.35 and 1.76 for predicting no change", "least_change_taken_as_resolved": "0.95 eV"}, "conduction offset": {"bar": "missed, with a mean error in a change of 0.70 eV, against a bar of 0.35 and 1.42 for predicting no change", "least_change_taken_as_resolved": "0.95 eV"}}}, "known_limit": "Our DFT code often warns that a k-mesh, which is shifted off Γ, lacks the crystal's symmetry. For 107 bulk crystals with that warning, the HSE06 gaps were within 0.1 eV of VASP's. Its effect on the slabs is untested.", "warnings": ["HSE06 can miss a magnet's gap by over 1 eV. It makes those of iron(III)'s and chromium(III)'s oxides too wide, and those of manganese(II)'s compounds too narrow.", "Nothing tests how far the two crystals would react in time, or whether this interface could be grown. Other faces, endings or oxygen contents can give very different values."], "caution": "Some of these results are doubtful; see the notes after them.", "substrate": {"formula": "MnF2", "space_group": "P4_2/mnm", "lattice_lengths_A": [4.835, 4.835, 3.29], "face": "(100)", "cells_in_the_ending": 1, "outer_planes_before_relaxing": "F, Mn at 0.9 Å, F at 1.9 Å, F at 2.4 Å", "on_the_relaxed_bare_face": "each element's outermost atom lies at a depth of 0.0 Å for F and 0.9 Å for Mn", "space_group_note": "The group is that without the spins. The cell was relaxed in a magnetic order of lower symmetry.", "hse06_gap_eV": 4.82, "r2scan_rvv10_gap_without_spin_orbit_coupling_eV": 2.88, "spin_orbit_coupling_included": false, "bare_ionisation_energy_eV": 7.56, "bare_electron_affinity_eV": 2.75}, "film": {"formula": "GaP", "space_group": "F-43m", "lattice_lengths_A": [5.434, 5.434, 5.434], "face": "(110)", "cells_in_the_ending": 1, "outer_planes_before_relaxing": "GaP, GaP at 1.9 Å", "on_the_relaxed_bare_face": "each element's outermost atom lies at a depth of 0.0 Å for P and 0.6 Å for Ga", "note": "The lattice lengths are the unstrained crystal's, and the bare levels the strained film's.", "hse06_gap_eV": 2.21, "r2scan_rvv10_gap_without_spin_orbit_coupling_eV": 1.79, "spin_orbit_coupling_included": true, "bare_ionisation_energy_eV": 5.76, "bare_electron_affinity_eV": 3.55}, "fit": "3 cells of GaP(110) on 4 of MnF₂(100), with [1-1-2] along [001], in 63.6 Å² and 156 atoms; the film is strained by +2.7% and −1.1% in the plane and −0.2% along its normal", "values": {"valence_offset_eV": 1.29, "conduction_offset_eV": -1.31, "work_of_separation_J_per_m2": 0.58, "shortest_distance_across_A": 1.92, "interface_dipole_eV": -0.51, "alignment": "straddling (type I), with the lower conduction edge in GaP and the higher valence edge in GaP"}, "standard_errors": {}, "definitions": {"valence_offset_eV": "The film's valence edge less the substrate's.", "conduction_offset_eV": "The film's conduction edge less the substrate's.", "work_of_separation_J_per_m2": "The energy to part the interface into two relaxed slabs, with the film still strained.", "shortest_distance_across_A": "The shortest distance between an atom of the substrate and one of the film.", "interface_dipole_eV": "How far joining raises the film's levels against the substrate's, from where a common vacuum level puts them."}, "search": ["the learned potential PET-MAD, with D3's dispersion, relaxed 32 placings, and has a work of separation of 0.27 J/m² for this one", "MnF₂ ends, before relaxing and in one cell of its face, in F, Mn at 0.9 Å, F at 1.9 Å, F at 2.4 Å", "GaP ends, before relaxing and in one cell of its face, in GaP, GaP at 1.9 Å", "the potential has no spin, and was given Zn in place of Mn", "in the search, magnetic MnF₂ kept its bulk's structure throughout"], "other_endings": [], "bonding": "shortest distance across 1.92 Å (Ga–F, the film's atom first); contacts within 1.17 times their covalent radii and 0.7 Å of both atoms' shortest: Ga–F 3.1 per nm² at 1.92–1.97 Å, P–Mn 3.1 per nm² at 2.52–2.77 Å", "magnetism": ["bulk MnF₂ is antiferromagnetic, with 4.6 µB on Mn, which came lowest from 7 collinear starts in VASP's r²SCAN before it was relaxed, by 15 meV for each magnetic atom; longer and non-collinear orders weren't tried, and the real crystal's may differ", "in our DFT code's spheres, which differ from VASP's, its magnetic atoms nearest the interface have 4.0 to 4.1 µB on Mn, against 4.1 µB on Mn at the bare face; inside the slab they have 4.2 µB on Mn", "MnF₂'s cells are counted as magnetic ones, and its slab's moments needn't cancel", "with spins started as in the bulk, the joined cell has 0.0 µB, and its parts 0.0"], "moments_of_the_structures_atoms_bohr_magnetons": [-0.07, -4.18, -0.02, 0.02, 4.2, 0.03, -0.03, -4.2, -0.03, 0.03, 4.2, 0.03, -0.03, -4.2, -0.03, 0.03, 4.2, 0.02, -0.03, -4.19, -0.02, 0.02, 4.13, 0.04, -0.07, -4.18, -0.02, 0.02, 4.2, 0.03, -0.03, -4.2, -0.03, 0.03, 4.2, 0.03, -0.03, -4.2, -0.03, 0.03, 4.2, 0.03, -0.02, -4.25, -0.03, 0.05, 4.11, 0.05, -0.07, -4.18, -0.02, 0.02, 4.2, 0.03, -0.03, -4.2, -0.03, 0.03, 4.2, 0.03, -0.03, -4.2, -0.03, 0.03, 4.19, 0.03, -0.03, -4.18, -0.03, 0.02, 3.97, 0.05, -0.07, -4.18, -0.02, 0.02, 4.2, 0.03, -0.03, -4.2, -0.03, 0.03, 4.2, 0.03, -0.03, -4.2, -0.03, 0.03, 4.2, 0.03, -0.02, -4.17, -0.01, 0.05, 4.13, 0.08, 0.0, -0.0, 0.0, 0.0, 0.0, -0.0, 0.0, 0.0, 0.0, 0.0, 0.0, 0.0, 0.0, 0.0, 0.0, 0.0, 0.0, 0.0, 0.0, 0.01, 0.0, -0.0, 0.0, 0.0, 0.0, -0.0, 0.0, 0.0, 0.0, 0.0, 0.0, 0.0, 0.0, 0.0, 0.0, 0.0, 0.0, 0.01, 0.0, -0.0, 0.0, 0.0, 0.0, 0.0, 0.0, 0.0, 0.0, 0.0, 0.0, 0.0, -0.0, 0.0, 0.0, 0.0, 0.0, 0.0, 0.0, 0.0, 0.01, 0.0], "structure": {"cell_A": [[6.579, 0.0, 0.0], [0.0, 9.671, 0.0], [0.0, 0.0, 51.84]], "symbols": "F Mn F F Mn F F Mn F F Mn F F Mn F F Mn F F Mn F F Mn F F Mn F F Mn F F Mn F F Mn F F Mn F F Mn F F Mn F F Mn F F Mn F F Mn F F Mn F F Mn F F Mn F F Mn F F Mn F F Mn F F Mn F F Mn F F Mn F F Mn F F Mn F F Mn F F Mn F F Mn F Ga P Ga P Ga P Ga P Ga P Ga P Ga P Ga P Ga P Ga P Ga P Ga P Ga P Ga P Ga P Ga P Ga P Ga P Ga P Ga P Ga P Ga P Ga P Ga P Ga P Ga P Ga P Ga P Ga P Ga P", "substrate_atoms": 96, "positions_from_the_learned_potential_A": [[0.0, 1.47, 6.7], [1.64, 2.42, 7.65], [0.0, 3.37, 8.6], [1.64, 0.95, 9.12], [0.0, 4.84, 10.07], [1.64, 3.89, 11.02], [0.0, 1.47, 11.54], [1.64, 2.42, 12.49], [0.0, 3.37, 13.43], [1.64, 0.95, 13.96], [0.0, 4.84, 14.9], [1.64, 3.89, 15.85], [0.0, 1.47, 16.37], [1.64, 2.42, 17.32], [0.0, 3.37, 18.27], [1.64, 0.95, 18.79], [0.0, 4.84, 19.74], [1.64, 3.89, 20.69], [0.0, 1.47, 21.21], [1.64, 2.42, 22.16], [0.0, 3.37, 23.1], [1.64, 0.95, 23.63], [0.0, 0.0, 24.57], [1.64, 3.89, 25.52], [0.0, 6.31, 6.7], [1.64, 7.25, 7.65], [0.0, 8.2, 8.6], [1.64, 5.78, 9.12], [0.0, 9.67, 10.07], [1.64, 8.72, 11.02], [0.0, 6.31, 11.54], [1.64, 7.25, 12.49], [0.0, 8.2, 13.43], [1.64, 5.78, 13.96], [0.0, 9.67, 14.9], [1.64, 8.72, 15.85], [0.0, 6.31, 16.37], [1.64, 7.25, 17.32], [0.0, 8.2, 18.27], [1.64, 5.78, 18.79], [0.0, 0.0, 19.74], [1.64, 8.72, 20.69], [0.0, 6.31, 21.21], [1.64, 7.25, 22.16], [0.0, 8.2, 23.1], [1.64, 5.78, 23.63], [0.0, 4.84, 24.57], [1.64, 8.72, 25.52], [3.29, 1.47, 6.7], [4.93, 2.42, 7.65], [3.29, 3.37, 8.6], [4.93, 0.95, 9.12], [3.29, 4.84, 10.07], [4.93, 3.89, 11.02], [3.29, 1.47, 11.54], [4.93, 2.42, 12.49], [3.29, 3.37, 13.43], [4.93, 0.95, 13.96], [3.29, 4.84, 14.9], [4.93, 3.89, 15.85], [3.29, 1.47, 16.37], [4.93, 2.42, 17.32], [3.29, 3.37, 18.27], [4.93, 0.95, 18.79], [3.29, 4.84, 19.74], [4.93, 3.89, 20.69], [3.29, 1.47, 21.21], [4.93, 2.42, 22.16], [3.29, 3.37, 23.1], [4.93, 0.95, 23.63], [3.29, 0.0, 24.57], [4.93, 3.89, 25.52], [3.29, 6.31, 6.7], [4.93, 7.25, 7.65], [3.29, 8.2, 8.6], [4.93, 5.78, 9.12], [3.29, 9.67, 10.07], [4.93, 8.72, 11.02], [3.29, 6.31, 11.54], [4.93, 7.25, 12.49], [3.29, 8.2, 13.43], [4.93, 5.78, 13.96], [3.29, 9.67, 14.9], [4.93, 8.72, 15.85], [3.29, 6.31, 16.37], [4.93, 7.25, 17.32], [3.29, 8.2, 18.27], [4.93, 5.78, 18.79], [3.29, 0.0, 19.74], [4.93, 8.72, 20.69], [3.29, 6.31, 21.21], [4.93, 7.25, 22.16], [3.29, 8.2, 23.1], [4.93, 5.78, 23.63], [3.29, 4.84, 24.57], [4.93, 8.72, 25.52], [1.17, 4.05, 44.54], [5.73, 3.08, 45.14], [4.77, 3.83, 43.1], [2.57, 2.99, 43.02], [1.47, 3.84, 41.09], [5.85, 3.01, 41.13], [4.77, 3.83, 39.2], [2.58, 3.0, 39.2], [1.48, 3.83, 37.28], [5.86, 3.0, 37.28], [4.77, 3.83, 35.36], [2.58, 3.0, 35.36], [1.48, 3.83, 33.44], [5.86, 3.0, 33.44], [4.78, 3.84, 31.52], [2.57, 3.01, 31.54], [1.5, 3.83, 29.58], [5.88, 3.03, 29.58], [4.6, 4.02, 27.86], [2.59, 2.91, 27.74], [3.36, 7.28, 44.54], [1.34, 6.31, 45.14], [0.38, 7.05, 43.1], [4.77, 6.22, 43.02], [3.67, 7.06, 41.09], [1.46, 6.24, 41.13], [0.39, 7.05, 39.2], [4.77, 6.22, 39.2], [3.68, 7.05, 37.28], [1.48, 6.22, 37.28], [0.39, 7.05, 35.36], [4.77, 6.22, 35.36], [3.68, 7.05, 33.44], [1.48, 6.22, 33.44], [0.38, 7.06, 31.52], [4.76, 6.22, 31.51], [3.68, 6.99, 29.53], [1.45, 6.23, 29.56], [0.04, 7.33, 28.01], [4.6, 6.32, 27.44], [5.56, 0.83, 44.54], [3.54, 9.53, 45.14], [2.58, 0.6, 43.1], [0.38, 9.44, 43.02], [5.86, 0.62, 41.09], [3.65, 9.46, 41.13], [2.58, 0.61, 39.2], [0.38, 9.45, 39.2], [5.87, 0.61, 37.28], [3.67, 9.45, 37.28], [2.58, 0.61, 35.36], [0.38, 9.45, 35.36], [5.87, 0.61, 33.44], [3.67, 9.45, 33.44], [2.56, 0.62, 31.56], [0.36, 9.46, 31.52], [5.85, 0.66, 29.59], [3.7, 9.37, 29.7], [2.3, 0.71, 28.22], [0.23, 9.62, 27.58]], "relaxed_positions_A": [[0.0, 1.47, 6.7], [1.64, 2.42, 7.65], [0.0, 3.37, 8.6], [1.64, 0.95, 9.12], [0.0, 4.84, 10.07], [1.64, 3.89, 11.02], [0.0, 1.47, 11.54], [1.64, 2.42, 12.49], [0.0, 3.37, 13.43], [1.64, 0.95, 13.96], [0.0, 4.84, 14.9], [1.64, 3.89, 15.85], [0.0, 1.47, 16.37], [1.64, 2.42, 17.32], [0.0, 3.37, 18.27], [1.64, 0.95, 18.79], [0.0, 4.84, 19.74], [1.66, 3.83, 20.66], [0.0, 1.48, 21.26], [1.68, 2.47, 22.22], [0.05, 3.48, 23.09], [1.52, 1.1, 23.81], [-0.16, -0.18, 24.62], [1.07, 5.91, 25.98], [0.0, 6.31, 6.7], [1.64, 7.25, 7.65], [0.0, 8.2, 8.6], [1.64, 5.78, 9.12], [0.0, 9.67, 10.07], [1.64, 8.72, 11.02], [0.0, 6.31, 11.54], [1.64, 7.25, 12.49], [0.0, 8.2, 13.43], [1.64, 5.78, 13.96], [0.0, 9.67, 14.9], [1.64, 8.72, 15.85], [0.0, 6.31, 16.37], [1.64, 7.25, 17.32], [0.0, 8.2, 18.27], [1.64, 5.78, 18.79], [0.0, 0.0, 19.74], [1.62, 8.72, 20.72], [0.09, 6.21, 21.32], [1.62, 7.38, 22.38], [-0.27, 8.27, 22.93], [1.85, 5.6, 23.6], [0.05, 4.93, 24.5], [1.64, 8.25, 24.48], [3.29, 1.47, 6.7], [4.93, 2.42, 7.65], [3.29, 3.37, 8.6], [4.93, 0.95, 9.12], [3.29, 4.84, 10.07], [4.93, 3.89, 11.02], [3.29, 1.47, 11.54], [4.93, 2.42, 12.49], [3.29, 3.37, 13.43], [4.93, 0.95, 13.96], [3.29, 4.84, 14.9], [4.93, 3.89, 15.85], [3.29, 1.47, 16.37], [4.93, 2.42, 17.32], [3.29, 3.37, 18.27], [4.93, 0.95, 18.79], [3.29, 4.84, 19.74], [4.93, 3.92, 20.74], [3.31, 1.46, 21.3], [4.95, 2.46, 22.23], [3.33, 3.35, 23.34], [4.96, 1.05, 23.72], [3.16, -0.02, 24.3], [5.47, 3.61, 25.59], [3.29, 6.31, 6.7], [4.93, 7.25, 7.65], [3.29, 8.2, 8.6], [4.93, 5.78, 9.12], [3.29, 9.67, 10.07], [4.93, 8.72, 11.02], [3.29, 6.31, 11.54], [4.93, 7.25, 12.49], [3.29, 8.2, 13.43], [4.93, 5.78, 13.96], [3.29, 9.67, 14.9], [4.93, 8.72, 15.85], [3.29, 6.31, 16.37], [4.93, 7.25, 17.32], [3.29, 8.2, 18.27], [4.93, 5.78, 18.79], [3.29, 0.0, 19.74], [4.94, 8.59, 20.49], [3.17, 6.26, 21.24], [4.9, 7.11, 21.97], [3.44, 8.41, 22.71], [4.9, 5.76, 23.7], [3.34, 4.92, 24.86], [4.54, 8.88, 25.45], [1.22, 3.95, 43.99], [5.78, 2.98, 44.59], [4.82, 3.72, 42.55], [2.62, 2.89, 42.47], [1.52, 3.74, 40.54], [5.89, 2.91, 40.58], [4.82, 3.73, 38.65], [2.62, 2.9, 38.65], [1.53, 3.73, 36.73], [5.91, 2.9, 36.73], [4.82, 3.73, 34.81], [2.62, 2.9, 34.81], [1.53, 3.73, 32.89], [5.91, 2.9, 32.89], [4.83, 3.74, 30.98], [2.63, 2.91, 30.95], [1.57, 3.73, 28.98], [5.96, 2.87, 29.08], [4.71, 3.84, 27.4], [2.57, 3.0, 26.92], [3.41, 7.17, 43.99], [1.39, 6.2, 44.59], [0.43, 6.95, 42.55], [4.81, 6.12, 42.47], [3.71, 6.96, 40.54], [1.51, 6.13, 40.58], [0.43, 6.95, 38.65], [4.82, 6.12, 38.65], [3.72, 6.95, 36.73], [1.53, 6.12, 36.73], [0.43, 6.95, 34.81], [4.82, 6.12, 34.81], [3.72, 6.95, 32.89], [1.53, 6.12, 32.89], [0.4, 6.95, 31.01], [4.78, 6.14, 30.94], [3.65, 6.94, 28.99], [1.46, 6.11, 29.11], [0.22, 6.98, 27.33], [4.6, 6.15, 27.0], [5.6, 0.73, 43.99], [3.58, 9.43, 44.59], [2.62, 0.5, 42.55], [0.43, 9.34, 42.47], [5.91, 0.51, 40.54], [3.7, 9.36, 40.58], [2.63, 0.5, 38.65], [0.43, 9.34, 38.65], [5.92, 0.5, 36.73], [3.72, 9.34, 36.73], [2.63, 0.5, 34.81], [0.43, 9.34, 34.81], [5.92, 0.5, 32.89], [3.72, 9.34, 32.89], [2.63, 0.52, 30.99], [0.44, 9.34, 30.97], [5.96, 0.49, 29.01], [3.76, 9.34, 29.08], [2.47, 0.71, 27.48], [0.44, 9.35, 27.06]], "largest_force_eV_per_A": 0.2}, "notes_on_the_results": {"warnings": ["The joined cell has rearranged, moving an atom of F in MnF₂ by 2.1 Å, and another search could end elsewhere.", "Relaxation hadn't settled in the joined cell (0.20 eV/Å)."]}, "run_times": ["structure search with the learned potential PET-MAD and D3 (156 atoms): 355 s on 16 vCPUs (AMD EPYC).", "r²SCAN+rVV10 potentials and edges of a bulk crystal in our DFT code, 2 runs (2 to 6 atoms): 3 to 6 s each on 16 vCPUs (AMD EPYC).", "HSE06 band edges of a bulk crystal in our DFT code, 2 runs (2 to 6 atoms): 8 to 20 s each on 16 vCPUs (Intel Xeon).", "r²SCAN+rVV10 relaxation of a slab in our DFT code, 5 runs (60 to 156 atoms): 72 to 4,015 s each on 16 vCPUs (AMD EPYC, Intel Xeon).", "r²SCAN+rVV10 single point of a slab in our DFT code, 3 runs (60 to 156 atoms): 24 to 328 s each on 16 vCPUs (AMD EPYC, Intel Xeon)."]}